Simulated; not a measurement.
{"material": "I4/mmm SnF₄(001) on I4₁/amd ScPO₄(110)", "family": "junctions of semiconductors and insulators", "design": {"substrate": "ScPO4", "film": "SnF4", "fit": 1}, "method": "One abrupt interface between two stoichiometric slabs in vacuum, at 0 K, with the film strained to the substrate. Indices are on the axes of each space group's standard setting. Each crystal was relaxed beforehand in r²SCAN+rVV10 in VASP. The learned potential PET-MAD ranked its faces and endings, and with D3 chose the arrangement, and but for magnetic metals and some other magnets set the film's thinning and inner displacements and each slab's far face, which DFT holds as they are. r²SCAN+rVV10 in our DFT code (PAW, 480 eV, dipole correction) relaxed up to 6 Å on each side of the interface, and the same atoms of each slab alone, for up to three pairs of endings. The values are those of the pair with the highest work of separation less the cost of its two cuts, which is the potential's less what the bare slabs gain in DFT. Band edges are those of the unstrained bulk crystals in HSE06, plus any spin–orbit shift from r²SCAN in VASP, lined up by the atoms' potentials in each slab's middle, and followed to the interface along any field there.", "check_against_measurements": {"summary": "The valence offsets were compared with published measurements on 103 pairs, whatever face was measured, and the conduction offsets on 40, many of them derived from measured gaps. They were 0.91 and 0.93 eV off (root mean square). Half of the valence offsets were within 0.38 eV, but 19 missed by over 1 eV, and the worst by 3.9 eV. Sorted afterwards, those with a face that is said to be made neutral by a partly filled plane, or with a warning of a field, did no better than predicting no change, and those with a gap of over 6 eV were about 1.2 eV off. The work and the dipole are unchecked. About a fifth of the library was added after this comparison: most of its magnets, ordered alloys and semimetals, every crystal of over 24 atoms, and those with Pr, Nd or a noble gas.", "properties": {"valence offset": {"bar": "missed, with a mean error in a change of 0.92 eV, against a bar of 0.35 and 1.76 for predicting no change", "least_change_taken_as_resolved": "0.95 eV"}, "conduction offset": {"bar": "missed, with a mean error in a change of 0.70 eV, against a bar of 0.35 and 1.42 for predicting no change", "least_change_taken_as_resolved": "0.95 eV"}}}, "known_limit": "Our DFT code often warns that a k-mesh, which is shifted off Γ, lacks the crystal's symmetry. For 107 bulk crystals with that warning, the HSE06 gaps were within 0.1 eV of VASP's. Its effect on the slabs is untested.", "warnings": ["Nothing tests how far the two crystals would react in time, or whether this interface could be grown. Other faces, endings or oxygen contents can give very different values."], "caution": "Some of these results are doubtful; see the notes after them.", "substrate": {"formula": "ScPO4", "space_group": "I4_1/amd", "lattice_lengths_A": [6.562, 6.562, 5.797], "face": "(110)", "cells_in_the_ending": 1, "outer_planes_before_relaxing": "O₂, ScP at 0.8 Å, O₂ at 1.7 Å, O₂ at 2.3 Å", "on_the_relaxed_bare_face": "each element's outermost atom lies at a depth of 0.0 Å for O, 0.8 Å for P and 1.0 Å for Sc", "hse06_gap_eV": 6.71, "r2scan_rvv10_gap_without_spin_orbit_coupling_eV": 5.22, "spin_orbit_coupling_included": false, "bare_ionisation_energy_eV": 9.3, "bare_electron_affinity_eV": 2.59}, "film": {"formula": "SnF4", "space_group": "I4/mmm", "lattice_lengths_A": [4.065, 4.065, 7.606], "face": "(001)", "cells_in_the_ending": 1, "outer_planes_before_relaxing": "F, SnF₂ at 1.9 Å", "on_the_relaxed_bare_face": "each element's outermost atom lies at a depth of 0.0 Å for F and 1.9 Å for Sn", "note": "The lattice lengths are the unstrained crystal's, and the bare levels the strained film's.", "hse06_gap_eV": 5.54, "r2scan_rvv10_gap_without_spin_orbit_coupling_eV": 4.07, "spin_orbit_coupling_included": true, "bare_ionisation_energy_eV": 12.6, "bare_electron_affinity_eV": 7.06}, "fit": "5 cells of SnF₄(001) on 3 of ScPO₄(110), with [110] along [001], in 80.7 Å² and 269 atoms; the film is strained by +0.9% and −3.1% in the plane and +0.3% along its normal", "values": {"valence_offset_eV": -3.08, "conduction_offset_eV": -4.25, "work_of_separation_J_per_m2": 0.26, "shortest_distance_across_A": 2.23, "interface_dipole_eV": 0.21, "alignment": "staggered (type II), with the lower conduction edge in SnF₄ and the higher valence edge in ScPO₄"}, "standard_errors": {}, "definitions": {"valence_offset_eV": "The film's valence edge less the substrate's.", "conduction_offset_eV": "The film's conduction edge less the substrate's.", "work_of_separation_J_per_m2": "The energy to part the interface into two relaxed slabs, with the film still strained.", "shortest_distance_across_A": "The shortest distance between an atom of the substrate and one of the film.", "interface_dipole_eV": "How far joining raises the film's levels against the substrate's, from where a common vacuum level puts them."}, "search": ["the learned potential PET-MAD, with D3's dispersion, relaxed 32 placings, and has a work of separation of 0.33 J/m² for this one", "ScPO₄ ends, before relaxing and in one cell of its face, in O₂, ScP at 0.8 Å, O₂ at 1.7 Å, O₂ at 2.3 Å", "SnF₄ ends, before relaxing and in one cell of its face, in F, SnF₂ at 1.9 Å"], "other_endings": [], "bonding": "shortest distance across 2.23 Å (F–Sc, the film's atom first); contacts within 1.17 times their covalent radii and 0.7 Å of both atoms' shortest: F–Sc 3.7 per nm² at 2.23–2.53 Å", "structure": {"cell_A": [[3.071, 4.917, 0.0], [-13.342, 4.917, 0.0], [0.0, 0.0, 51.84]], "symbols": "O O Sc P O O O O Sc P O O O O Sc P O O O O Sc P O O O O Sc P O O O O Sc P O O O O Sc P O O O O Sc P O O O O Sc P O O O O Sc P O O O O Sc P O O O O Sc P O O O O Sc P O O O O Sc P O O O O Sc P O O O O Sc P O O O O Sc P O O O O Sc P O O O O Sc P O O O O Sc P O O O O Sc P O O O O Sc P O O O O Sc P O O O O Sc P O O F Sn F F F F Sn F F F F Sn F F F F Sn F F F F Sn F F F F Sn F F F F Sn F F F F Sn F F F F Sn F F F F Sn F F F F Sn F F F F Sn F F F F Sn F F F F Sn F F F F Sn F F F F Sn F F F F Sn F F F F Sn F F F F Sn F F F F Sn F F F F Sn F F F F Sn F F F F Sn F F F F Sn F F F F Sn F F F", "substrate_atoms": 144, "positions_from_the_learned_potential_A": [[-3.62, 6.06, 6.73], [-9.04, 8.69, 6.72], [-5.14, 4.91, 7.75], [-9.07, 7.37, 7.51], [-4.88, 7.1, 8.4], [-7.8, 7.65, 8.41], [-6.63, 5.27, 9.13], [-9.12, 4.57, 9.14], [-6.34, 7.38, 9.92], [-7.87, 4.92, 9.97], [-8.05, 6.19, 10.81], [-7.69, 3.64, 10.8], [-7.35, 8.56, 11.43], [-5.32, 6.19, 11.43], [-9.07, 7.38, 12.27], [-5.14, 4.92, 12.27], [-11.83, 4.54, 13.11], [-3.91, 5.3, 13.11], [-5.11, 7.76, 13.76], [-7.56, 7.0, 13.76], [-7.87, 4.92, 14.59], [-6.34, 7.38, 14.59], [-9.6, 3.73, 15.43], [-6.14, 6.11, 15.43], [-3.4, 6.11, 16.08], [-9.27, 8.64, 16.08], [-5.14, 4.92, 16.91], [-9.07, 7.38, 16.91], [-4.83, 7.0, 17.75], [-7.84, 7.76, 17.75], [-6.64, 5.3, 18.4], [-9.1, 4.54, 18.4], [-6.34, 7.38, 19.23], [-7.87, 4.92, 19.23], [-8.07, 6.19, 20.06], [-7.68, 3.64, 20.07], [-7.35, 8.56, 20.66], [-5.34, 6.19, 20.73], [-9.08, 7.37, 21.55], [-5.14, 4.92, 21.58], [-11.89, 4.55, 22.3], [-3.89, 5.31, 22.39], [-5.11, 7.66, 23.14], [-7.64, 7.06, 23.0], [-7.99, 4.9, 23.82], [-6.42, 7.33, 23.95], [-9.59, 3.71, 24.75], [-6.47, 6.01, 24.73], [-9.09, 6.06, 6.73], [-1.17, 3.77, 6.72], [-10.61, 4.91, 7.75], [-1.2, 2.46, 7.51], [-10.35, 7.1, 8.4], [0.07, 2.74, 8.41], [-12.1, 5.27, 9.13], [1.83, 4.57, 9.14], [1.54, 2.46, 9.92], [-0.0, 0.0, 9.97], [-0.18, 1.27, 10.81], [-10.09, 8.56, 10.8], [0.52, 3.65, 11.43], [-10.79, 6.19, 11.43], [-1.2, 2.46, 12.27], [-10.61, 4.92, 12.27], [-0.89, 4.54, 13.11], [-9.38, 5.3, 13.11], [-10.58, 7.76, 13.76], [0.31, 2.08, 13.76], [0.0, 0.0, 14.59], [1.54, 2.46, 14.59], [1.34, 3.73, 15.43], [-11.61, 6.11, 15.43], [-8.87, 6.11, 16.08], [-1.4, 3.73, 16.08], [-10.61, 4.92, 16.91], [-1.2, 2.46, 16.91], [-10.3, 7.0, 17.75], [0.03, 2.84, 17.75], [-12.12, 5.3, 18.4], [1.85, 4.54, 18.4], [1.54, 2.46, 19.23], [0.0, 0.0, 19.23], [-0.19, 1.27, 20.08], [-10.08, 8.55, 20.05], [0.53, 3.65, 20.71], [-10.8, 6.18, 20.66], [-1.19, 2.47, 21.6], [-10.63, 4.91, 21.5], [-0.88, 4.58, 22.38], [-9.4, 5.26, 22.35], [-10.56, 7.71, 22.98], [0.26, 2.14, 23.1], [-10.28, 9.81, 23.79], [-11.76, 7.3, 23.91], [1.59, 3.61, 24.81], [-11.62, 5.94, 24.58], [-1.22, 1.14, 6.73], [-6.64, 3.77, 6.72], [0.33, 4.91, 7.75], [-3.6, 7.37, 7.51], [-2.48, 2.19, 8.4], [-5.4, 2.74, 8.41], [-1.16, 5.27, 9.13], [-3.65, 4.57, 9.14], [-3.94, 2.46, 9.92], [-2.4, 4.92, 9.97], [-2.58, 6.19, 10.81], [-2.22, 3.64, 10.8], [-4.95, 3.65, 11.43], [-2.92, 1.27, 11.43], [-6.67, 2.46, 12.27], [0.34, 4.92, 12.27], [-6.36, 4.54, 13.11], [1.56, 5.3, 13.11], [-2.71, 2.84, 13.76], [-5.16, 2.08, 13.76], [-2.4, 4.92, 14.59], [-3.94, 2.46, 14.59], [-4.13, 3.73, 15.43], [-0.67, 6.11, 15.43], [-1.0, 1.19, 16.08], [-6.87, 3.73, 16.08], [0.34, 4.92, 16.91], [-6.67, 2.46, 16.91], [-2.43, 2.08, 17.75], [-5.44, 2.84, 17.75], [-1.17, 5.3, 18.4], [-3.63, 4.54, 18.4], [-3.94, 2.46, 19.23], [-2.4, 4.92, 19.23], [-2.59, 6.19, 20.07], [-2.19, 3.64, 20.06], [-4.94, 3.65, 20.73], [-2.9, 1.27, 20.69], [-6.69, 2.47, 21.63], [0.36, 4.92, 21.54], [-6.4, 4.55, 22.4], [1.58, 5.3, 22.4], [-2.64, 2.81, 23.03], [-5.18, 2.2, 23.11], [-2.29, 4.97, 23.83], [-3.89, 2.56, 23.95], [-3.86, 3.9, 24.7], [-0.75, 6.21, 24.8], [-1.1, 4.38, 45.12], [-1.09, 4.38, 43.24], [0.85, 4.87, 43.26], [-1.5, 6.35, 43.26], [-1.09, 4.39, 41.35], [-2.63, 1.93, 41.22], [-2.63, 1.93, 39.33], [-1.5, 6.35, 39.33], [0.86, 4.88, 39.33], [-2.63, 1.93, 37.42], [-1.09, 4.38, 37.42], [-1.09, 4.38, 35.51], [0.86, 4.88, 35.51], [-1.51, 6.35, 35.51], [-1.09, 4.38, 33.61], [-2.63, 1.92, 33.6], [-2.63, 1.93, 31.7], [-1.5, 6.35, 31.7], [0.86, 4.88, 31.7], [-2.52, 1.86, 29.79], [-1.11, 4.44, 29.51], [-1.15, 4.34, 27.63], [0.81, 4.89, 27.53], [-1.67, 6.28, 27.49], [-1.34, 3.96, 25.74], [-5.83, 7.33, 45.12], [-5.82, 7.33, 43.24], [-6.94, 2.9, 43.26], [-9.3, 4.38, 43.26], [-5.82, 7.34, 41.35], [-7.35, 4.88, 41.22], [-7.35, 4.88, 39.33], [-9.3, 4.38, 39.33], [-6.94, 2.91, 39.33], [-7.35, 4.88, 37.42], [-5.81, 7.33, 37.42], [-5.81, 7.33, 35.51], [-6.94, 2.91, 35.51], [-9.3, 4.38, 35.51], [-5.81, 7.34, 33.61], [-7.35, 4.88, 33.6], [-7.35, 4.88, 31.7], [-9.3, 4.38, 31.7], [-6.94, 2.91, 31.7], [-7.43, 4.97, 29.81], [-6.04, 7.38, 29.81], [-5.7, 7.29, 27.95], [-6.94, 2.94, 28.52], [-9.18, 4.35, 27.57], [-4.86, 7.09, 26.29], [-5.0, 3.4, 45.12], [-4.99, 3.4, 43.24], [-3.04, 3.88, 43.26], [-5.4, 5.36, 43.26], [-4.99, 3.4, 41.35], [-3.45, 5.86, 41.22], [-3.45, 5.86, 39.33], [-5.4, 5.37, 39.33], [-3.04, 3.89, 39.33], [-3.45, 5.86, 37.42], [-4.99, 3.4, 37.42], [-4.99, 3.4, 35.51], [-3.04, 3.89, 35.51], [-5.4, 5.37, 35.51], [-4.99, 3.4, 33.61], [-3.45, 5.86, 33.6], [-3.45, 5.86, 31.7], [-5.4, 5.37, 31.7], [-3.04, 3.89, 31.7], [-3.43, 5.78, 29.8], [-4.72, 3.24, 29.76], [-5.08, 3.35, 27.9], [-3.11, 3.75, 27.59], [-5.43, 5.31, 28.15], [-5.82, 3.54, 26.18], [-0.28, 0.45, 45.12], [-0.27, 0.45, 43.24], [-11.66, 5.85, 43.26], [-0.68, 2.41, 43.26], [-0.27, 0.45, 41.35], [1.27, 2.91, 41.22], [1.27, 2.91, 39.33], [-0.68, 2.42, 39.33], [-11.66, 5.86, 39.33], [1.27, 2.91, 37.42], [-0.27, 0.45, 37.42], [-0.27, 0.45, 35.51], [-11.66, 5.86, 35.51], [-0.68, 2.42, 35.51], [-0.27, 0.45, 33.61], [1.27, 2.91, 33.6], [1.27, 2.91, 31.7], [-0.68, 2.42, 31.7], [-11.66, 5.86, 31.7], [1.22, 2.89, 29.79], [-0.22, 0.27, 29.49], [-0.27, 0.43, 27.62], [-11.61, 5.78, 27.39], [-0.57, 2.41, 27.8], [-0.53, 0.83, 25.75], [-9.72, 6.35, 45.12], [-9.71, 6.35, 43.24], [-7.77, 6.84, 43.26], [-10.12, 8.31, 43.26], [-9.71, 6.35, 41.35], [-8.18, 8.81, 41.22], [-8.18, 8.81, 39.33], [-10.12, 8.32, 39.33], [-7.76, 6.84, 39.33], [-8.18, 8.81, 37.42], [-9.71, 6.35, 37.42], [-9.71, 6.35, 35.51], [-7.76, 6.84, 35.51], [-10.12, 8.32, 35.51], [-9.71, 6.35, 33.61], [-8.18, 8.81, 33.6], [-8.18, 8.81, 31.7], [-10.12, 8.32, 31.7], [-7.76, 6.84, 31.7], [-8.2, 8.87, 29.79], [-9.77, 6.49, 29.31], [-9.61, 6.31, 27.44], [-7.65, 6.94, 27.54], [-10.08, 8.32, 27.2], [-9.16, 6.27, 25.58]], "relaxed_positions_A": [[-3.62, 6.06, 6.73], [-9.04, 8.69, 6.72], [-5.14, 4.91, 7.75], [-9.07, 7.37, 7.51], [-4.88, 7.1, 8.4], [-7.8, 7.65, 8.41], [-6.63, 5.27, 9.13], [-9.12, 4.57, 9.14], [-6.34, 7.38, 9.92], [-7.87, 4.92, 9.97], [-8.05, 6.19, 10.81], [-7.69, 3.64, 10.8], [-7.35, 8.56, 11.43], [-5.32, 6.19, 11.43], [-9.07, 7.38, 12.27], [-5.14, 4.92, 12.27], [-11.83, 4.54, 13.11], [-3.91, 5.3, 13.11], [-5.11, 7.76, 13.76], [-7.56, 7.0, 13.76], [-7.87, 4.92, 14.59], [-6.34, 7.38, 14.59], [-9.6, 3.73, 15.43], [-6.14, 6.11, 15.43], [-3.4, 6.11, 16.08], [-9.27, 8.64, 16.08], [-5.14, 4.92, 16.91], [-9.07, 7.38, 16.91], [-4.83, 7.0, 17.75], [-7.84, 7.76, 17.75], [-6.64, 5.3, 18.4], [-9.1, 4.54, 18.4], [-6.34, 7.38, 19.23], [-7.87, 4.92, 19.23], [-8.06, 6.19, 20.08], [-7.68, 3.65, 20.08], [-7.35, 8.56, 20.68], [-5.33, 6.2, 20.74], [-9.07, 7.37, 21.54], [-5.14, 4.92, 21.58], [-11.89, 4.55, 22.31], [-3.89, 5.3, 22.4], [-5.1, 7.66, 23.15], [-7.64, 7.09, 23.04], [-7.97, 4.9, 23.81], [-6.4, 7.33, 23.97], [-9.52, 3.69, 24.82], [-6.47, 6.01, 24.75], [-9.09, 6.06, 6.73], [-1.17, 3.77, 6.72], [-10.61, 4.91, 7.75], [-1.2, 2.46, 7.51], [-10.35, 7.1, 8.4], [0.07, 2.74, 8.41], [-12.1, 5.27, 9.13], [1.83, 4.57, 9.14], [1.54, 2.46, 9.92], [-0.0, 0.0, 9.97], [-0.18, 1.27, 10.81], [-10.09, 8.56, 10.8], [0.52, 3.65, 11.43], [-10.79, 6.19, 11.43], [-1.2, 2.46, 12.27], [-10.61, 4.92, 12.27], [-0.89, 4.54, 13.11], [-9.38, 5.3, 13.11], [-10.58, 7.76, 13.76], [0.31, 2.08, 13.76], [0.0, 0.0, 14.59], [1.54, 2.46, 14.59], [1.34, 3.73, 15.43], [-11.61, 6.11, 15.43], [-8.87, 6.11, 16.08], [-1.4, 3.73, 16.08], [-10.61, 4.92, 16.91], [-1.2, 2.46, 16.91], [-10.3, 7.0, 17.75], [0.03, 2.84, 17.75], [-12.12, 5.3, 18.4], [1.85, 4.54, 18.4], [1.54, 2.46, 19.23], [0.0, 0.0, 19.23], [-0.19, 1.27, 20.09], [-10.08, 8.55, 20.06], [0.54, 3.64, 20.73], [-10.79, 6.18, 20.68], [-1.19, 2.46, 21.58], [-10.63, 4.91, 21.51], [-0.88, 4.57, 22.39], [-9.41, 5.26, 22.38], [-10.56, 7.7, 23.0], [0.27, 2.14, 23.13], [-10.28, 9.8, 23.77], [-11.75, 7.29, 23.94], [1.61, 3.59, 24.85], [-11.63, 5.92, 24.61], [-1.22, 1.14, 6.73], [-6.64, 3.77, 6.72], [0.33, 4.91, 7.75], [-3.6, 7.37, 7.51], [-2.48, 2.19, 8.4], [-5.4, 2.74, 8.41], [-1.16, 5.27, 9.13], [-3.65, 4.57, 9.14], [-3.94, 2.46, 9.92], [-2.4, 4.92, 9.97], [-2.58, 6.19, 10.81], [-2.22, 3.64, 10.8], [-4.95, 3.65, 11.43], [-2.92, 1.27, 11.43], [-6.67, 2.46, 12.27], [0.34, 4.92, 12.27], [-6.36, 4.54, 13.11], [1.56, 5.3, 13.11], [-2.71, 2.84, 13.76], [-5.16, 2.08, 13.76], [-2.4, 4.92, 14.59], [-3.94, 2.46, 14.59], [-4.13, 3.73, 15.43], [-0.67, 6.11, 15.43], [-1.0, 1.19, 16.08], [-6.87, 3.73, 16.08], [0.34, 4.92, 16.91], [-6.67, 2.46, 16.91], [-2.43, 2.08, 17.75], [-5.44, 2.84, 17.75], [-1.17, 5.3, 18.4], [-3.63, 4.54, 18.4], [-3.94, 2.46, 19.23], [-2.4, 4.92, 19.23], [-2.59, 6.19, 20.08], [-2.2, 3.65, 20.08], [-4.94, 3.65, 20.74], [-2.91, 1.27, 20.71], [-6.68, 2.46, 21.6], [0.35, 4.92, 21.55], [-6.39, 4.55, 22.4], [1.57, 5.29, 22.4], [-2.65, 2.79, 23.06], [-5.18, 2.2, 23.13], [-2.31, 4.96, 23.82], [-3.89, 2.55, 23.97], [-3.86, 3.88, 24.74], [-0.78, 6.2, 24.83], [-1.12, 4.39, 45.0], [-1.12, 4.39, 43.12], [0.83, 4.88, 43.14], [-1.53, 6.35, 43.14], [-1.12, 4.39, 41.23], [-2.65, 1.93, 41.1], [-2.65, 1.93, 39.21], [-1.53, 6.36, 39.21], [0.83, 4.88, 39.21], [-2.65, 1.93, 37.3], [-1.11, 4.39, 37.3], [-1.11, 4.39, 35.39], [0.83, 4.88, 35.39], [-1.53, 6.36, 35.39], [-1.11, 4.39, 33.49], [-2.65, 1.93, 33.48], [-2.65, 1.93, 31.58], [-1.53, 6.36, 31.58], [0.83, 4.88, 31.58], [-2.53, 1.86, 29.69], [-1.13, 4.46, 29.45], [-1.16, 4.36, 27.57], [0.8, 4.89, 27.51], [-1.67, 6.31, 27.47], [-1.32, 3.93, 25.71], [-5.85, 7.34, 45.0], [-5.84, 7.34, 43.12], [-6.96, 2.91, 43.14], [-9.32, 4.39, 43.14], [-5.84, 7.34, 41.23], [-7.37, 4.88, 41.1], [-7.37, 4.88, 39.21], [-9.32, 4.39, 39.21], [-6.96, 2.92, 39.21], [-7.37, 4.88, 37.3], [-5.84, 7.34, 37.3], [-5.84, 7.34, 35.39], [-6.96, 2.92, 35.39], [-9.32, 4.39, 35.39], [-5.84, 7.34, 33.49], [-7.37, 4.88, 33.48], [-7.37, 4.88, 31.58], [-9.32, 4.39, 31.58], [-6.96, 2.92, 31.58], [-7.49, 5.01, 29.71], [-6.04, 7.42, 29.69], [-5.7, 7.3, 27.83], [-6.95, 2.97, 28.46], [-9.17, 4.37, 27.52], [-4.72, 6.93, 26.27], [-5.02, 3.41, 45.0], [-5.01, 3.4, 43.12], [-3.06, 3.89, 43.14], [-5.42, 5.37, 43.14], [-5.01, 3.41, 41.23], [-3.48, 5.87, 41.1], [-3.47, 5.87, 39.21], [-5.42, 5.37, 39.21], [-3.06, 3.9, 39.21], [-3.48, 5.87, 37.3], [-5.01, 3.41, 37.3], [-5.01, 3.41, 35.39], [-3.06, 3.9, 35.39], [-5.42, 5.37, 35.39], [-5.01, 3.41, 33.49], [-3.47, 5.87, 33.48], [-3.47, 5.87, 31.58], [-5.42, 5.37, 31.58], [-3.06, 3.9, 31.58], [-3.44, 5.78, 29.7], [-4.74, 3.24, 29.67], [-5.1, 3.39, 27.82], [-3.14, 3.83, 27.56], [-5.48, 5.32, 28.15], [-5.9, 3.62, 26.14], [-0.3, 0.46, 45.0], [-0.29, 0.45, 43.12], [-11.68, 5.86, 43.14], [-0.7, 2.42, 43.14], [-0.29, 0.46, 41.23], [1.25, 2.92, 41.1], [1.25, 2.92, 39.21], [-0.7, 2.42, 39.21], [-11.68, 5.87, 39.21], [1.25, 2.92, 37.3], [-0.29, 0.46, 37.3], [-0.29, 0.46, 35.39], [-11.68, 5.87, 35.39], [-0.7, 2.42, 35.39], [-0.29, 0.46, 33.49], [1.25, 2.92, 33.48], [1.25, 2.92, 31.58], [-0.7, 2.42, 31.58], [-11.68, 5.87, 31.58], [1.23, 2.9, 29.69], [-0.25, 0.29, 29.43], [-0.28, 0.45, 27.56], [-11.62, 5.82, 27.39], [-0.61, 2.43, 27.79], [-0.58, 0.88, 25.72], [-9.74, 6.36, 45.0], [-9.74, 6.35, 43.12], [-7.79, 6.84, 43.14], [-10.15, 8.32, 43.14], [-9.74, 6.36, 41.23], [-8.2, 8.82, 41.1], [-8.2, 8.82, 39.21], [-10.15, 8.32, 39.21], [-7.79, 6.85, 39.21], [-8.2, 8.82, 37.3], [-9.73, 6.36, 37.3], [-9.73, 6.36, 35.39], [-7.78, 6.85, 35.39], [-10.15, 8.32, 35.39], [-9.73, 6.36, 33.49], [-8.2, 8.82, 33.48], [-8.2, 8.82, 31.58], [-10.15, 8.32, 31.58], [-7.79, 6.85, 31.58], [-8.22, 8.88, 29.68], [-9.76, 6.49, 29.25], [-9.63, 6.33, 27.38], [-7.66, 6.96, 27.49], [-10.07, 8.35, 27.2], [-9.17, 6.32, 25.53]], "largest_force_eV_per_A": 0.045}, "notes_on_the_results": {"warnings": ["The joined cell has rearranged, moving an atom of F in SnF₄ by 1.3 Å, and another search could end elsewhere."]}, "run_times": ["structure search with the learned potential PET-MAD and D3 (269 atoms): 955 s on 16 vCPUs (Intel Xeon).", "r²SCAN+rVV10 potentials and edges of a bulk crystal in our DFT code, 2 runs (5 to 12 atoms): 5 s each on 16 vCPUs (AMD EPYC).", "HSE06 band edges of a bulk crystal in our DFT code, 2 runs (5 to 12 atoms): 6 to 14 s each on 16 vCPUs (AMD EPYC).", "r²SCAN+rVV10 relaxation of a slab in our DFT code, 3 runs (125 to 269 atoms): 115 to 1,605 s each on 16 vCPUs (AMD EPYC).", "r²SCAN+rVV10 single point of a slab in our DFT code, 3 runs (125 to 269 atoms): 58 to 536 s each on 16 vCPUs (AMD EPYC, Intel Xeon)."]}